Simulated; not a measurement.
{"formula": "Sr2Ca3Sb4", "space_group": "P2_1/c", "property": "surface energy and band edges", "of": {"face": "(0 0 1)", "terminations": ["Ca, with Sr at 0.37 Å beneath it as cut", "Sr, with Sb at 0.57 Å beneath it as cut"]}, "method": {"name": "r²SCAN+rVV10 on a slab", "program": "dft"}, "notes": ["The slab's two sides differ, so its energy and stress are their means, and any pair of numbers is in the order of the terminations.", "The slab is bare and stoichiometric. A learned potential (PET-OMat) chose its cut and starting positions, from which r²SCAN+rVV10 relaxed it, with its middle held.", "The values leave out spin–orbit coupling."], "caution": "Some of these results are doubtful; see the notes after them.", "structure": {"cell": {"a": 8.905, "b": 8.387, "c": 8.32, "beta": 112.99}, "sites": [["Sr", "4e", 0.3175, 0.186, 0.4519], ["Ca", "2a", 0, 0, 0], ["Ca", "4e", 0.277, 0.6522, 0.2826], ["Sb", "4e", 0.0053, 0.1234, 0.623], ["Sb", "4e", 0.4012, 0.5405, 0.6766]], "relaxed_in": "r²SCAN+rVV10", "starting_structure": "a guess, made by putting other elements into another crystal's structure, and relaxing or resizing it with learned potentials", "slab": {"atoms": 54, "thickness_A": 23.0, "surface_cell": {"a": 8.39, "b": 8.91, "gamma": 90.0}}}, "values": {"mean_surface_energy_J_per_m2": null, "ionisation_energy_eV": null, "electron_affinity_eV": null}, "ground_state": {"method": "r²SCAN+rVV10", "program": "dft", "energy_above_hull_meV_per_atom": 0, "magnetic_order": "none"}, "notes_on_the_results": {"notes": ["More than 3.5 Å below the face, neighbouring atoms move 0.5 Å against each other as the slab relaxes, so it may no longer be a piece of this crystal. So its figures are unreliable, and none is given as a value.", "The cut breaks 9.4 Ca–Sb (3.16 to 3.34 Å), 8.0 Sr–Sb (3.36 to 3.62 Å) and 1.3 Sb–Sb (2.89 Å) bonds per nm², besides 4.0 Sr–Ca (3.68 to 4.00 Å) and 1.3 Ca–Ca (3.80 Å) contacts, for the two new faces together.", "The remaining notes are on the crystal's structure and ground state.", "In r²SCAN+rVV10, a gap as narrow as this crystal's is often half the real one, or less."], "on_the_method": {"known_error": "None applies, since it gives no value."}}, "run_times": {"this_property": ["The learned potential PET-OMat, first guess at the structure, which DFT may not use (18 atoms): 10 s on 4 vCPUs (AMD EPYC).", "The learned potential PET-OMat, screening and relaxations of candidate slabs, 3 runs (at most 128 atoms): from 67 s (1 face) to 5.1 min (15 faces) on 16 vCPUs, summing to 7.9 min.", "r²SCAN+rVV10 relaxation in a fixed cell, 9 runs (cell with vacuum): from 35 s (36 atoms, 9 k-points, 4 steps) to 19 min (108 atoms, 15 k-points, 9 steps) on 16 vCPUs (Intel Xeon), summing to 38 min.", "r²SCAN+rVV10 single point, 17 runs: from 17 s (18 atoms, 80 k-points) to 9.0 min (108 atoms, 28 k-points, cell with vacuum) on 16 vCPUs (Intel Xeon), summing to 40 min.", "r²SCAN+rVV10 single point with band energies, 6 runs: from 14 s (18 atoms, 36 k-points, bands at 1 k-point) to 14 min (108 atoms, 28 k-points, bands at 17 k-points, cell with vacuum) on 16 vCPUs (Intel Xeon), summing to 27 min.", "HSE06 single point with band energies (18 atoms, 36 k-points, bands at 6 k-points): 50 s on 32 vCPUs (Intel Xeon).", "HSE06 single point with band energies, 5 runs (18 atoms, 36 k-points): from 50 s (bands at 8 k-points) to 91 s (bands at 17 k-points) on 32 vCPUs (AMD EPYC), summing to 6.0 min.", "HSE06 single point, 2 runs (36 atoms, 4 k-points, cell with vacuum): 93 s to 3.2 min each on 16 vCPUs (Intel Xeon).", "Together these used 35 vCPU-hours.", "These runs were for 4 cuts of its faces together."]}}